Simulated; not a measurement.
{"film": "amorphous Ga–Zn oxide (Ga:Zn = 1:1)", "defect": "one Cl in place of an O", "series": "Cl atoms in place of O in amorphous Ga–Zn oxide (Ga:Zn = 1:1), from site to site", "method": "Plane-wave PAW DFT in our DFT code, at the one k-point (¼, ¼, ¼) and at the film's own fixed lattice. r²SCAN found the structures, with the middle of a smooth cutoff at 330 eV in the searches and then at 540 eV. HSE06, DD-PBE0 and HISS are single points at those structures, at 510 eV. DD-PBE0 has 1/ε∞ = 0.306 of exact exchange, by the film's calculated ε∞, and HISS is a double range-separated hybrid. An even number of electrons was relaxed without spin, and then tested for a lower magnetic state in r²SCAN, but not in the hybrids. \"HSE06, relaxed\" is no single point, but has each structure converged again in HSE06. At each charge DFT relaxed starting structures about the site. Where a first round of those gave a form of the wanted sort, with an even number of electrons, a learned potential proposed more. The lowest form of that sort was taken, which needn't be the lowest in the cell. Where hops were searched, it then settled, step by step, into any lower minimum that it reaches with its charge kept, either over less than 0.2 eV or, if that minimum is no hop away, by a way no higher than its lowest hop. The film wasn't annealed about it. At +1 it's the ion Cl⁻ at the chosen O's site, or within 2.5 Å of it. At −1, r²SCAN searched for a form that traps two further electrons on metals, of which one lies within 4.2 Å of that site or of the ion. Where there is none, or the level (+1/−1) lies over the conduction edge, it's a shallow donor as far as this search shows, and any such trap is at most metastable. Its starts had the ion at or beside its site, so that form and level are for an ion that has had no time to diffuse away. Parting into a neutral vacancy and a distant ion is often lower, and is estimated apart, where both were calculated. That adds the vacancy's formation energy to that of the added ion that is its cell's lowest in r²SCAN, with no interaction or barrier. Charge 0 wasn't searched, since all three traps of one electron that we tested gave it to the band in a larger cell. A hop moves the defect by over 1.5 Å, or changes which anions are bonded to each other. It keeps its charge all the way, and in r²SCAN has a barrier back of at least 0.15 eV. Ways on which the charge leaves for a band weren't aimed at, and don't count. A move of under 2.5 Å counts only if the ion both loses a metal and gains one. Changing places with an O was hardly searched. A hop may only cross the void that it's in, and leaving that can take several times as much, so the lowest doesn't show how mobile it is. Its hops were aimed at places between the film's atoms. Most leave its own site vacant, though an O may move in. Those by way of a second vacancy, which may be far lower, weren't searched. A hop's barrier is r²SCAN's highest saddle over the start, with no zero-point energy or correction for images. Where it has several, those within 0.1 eV of that one were tested too, and some lower ones, as where its prefactor is large. Its rate adds the waiting time over any of them that lengthens the wait by a quarter or more in some method. An untested one may still be the slowest. A rate is along that one way, and counts no time in any minimum but the start. A hop's end may fall further. A single hop may be undone, so these aren't the activation energies of diffusion. Climbing-image nudged elastic bands (NEBs) ran towards the likeliest neighbouring minima. A saddle was sought at each hump, and any that converged was relaxed down both sides, until saddles, or NEBs with no hump, joined the two ends, or a few rounds had run. The lowest hops found are given, with each sort of end in turn. Rates are from harmonic transition-state theory with quantum modes and no thermal expansion, times Skodje and Truhlar's tunnelling factor for a parabolic barrier. A prefactor is one saddle's rate divided by exp(−barrier/kT), so it includes the zero-point energy, which the barrier leaves out. Every method's rate has r²SCAN's prefactor, in which any other mode within 15 cm⁻¹ of zero counts as 15. The modes are the whole cell's, at the lower cutoff. Structures and charges are r²SCAN's. A way that was still unjoined after a few rounds of NEBs was dropped, unless those put it under every joined hop, in which case more were run. In, Ga and Zn count as bonded to O, F or N within 2.65, 2.35 and 2.5 Å, and to Cl within 0.35 more. Two anions are bonded within 2.1 Å, or 2.3 with Cl. A metal's count of O leaves out an added O₂. Its bond to O is broken or made if it passes that length by 0.15 Å on both sides.", "film's_making": "The film is modelled by 8 cubic, periodic and stoichiometric cells of 162 atoms, with no surface and no hydrogen of their own. A learned potential cooled each from a melt, at 10 K/ps from 1,900 to 700 K, at no pressure. r²SCAN relaxed the cells to zero pressure, though a cube keeps a shear stress of about 1 GPa, and aged them: it put a vacancy (neutral, and +2) or a proton at each O, or a hydride beside each metal atom, relaxed, undid that and relaxed again, and kept any form that was over 0.04 eV lower with no O–O or metal–metal bond. A wider search can still find lower ones. A sputtered or ALD film isn't made so, and its structure may differ.", "known_errors": "At 14 sites of seven such defects in two compositions, r²SCAN's search was repeated with about twice the starts and paths. Two, of F and Cl in an O's place, found lower starts and hadn't ended. Of the others' 14 lowest barriers, eight stayed within 0.05 eV, and six fell, by 3 to 23%, so a lower hop is often missed. Converged again in cells four times as large, in r²SCAN at the lower cutoff, 13 barriers moved by 0.06 eV (root mean square; 4% of their mean), and one of them by about 20%. Another, which moves 26 atoms, didn't converge there. At the same structures, 94 r²SCAN barriers, none of them O₂'s, differed in VASP by 0.05 eV (root mean square; 4% of their mean), and the oxide ion's by 9%. Against the RPA at the same structures, 131 barriers of F, Cl, N₂ and the oxide ion differed by 8% in r²SCAN, 4% in HSE06, 5% in DD-PBE0 and 14% in HISS (root mean squares, over their mean of 1.3 eV). These defects' prefactors weren't tested, and nor was the harmonic approximation.", "lab_check": "We know of no measured barrier or rate that is surely this defect's, so these values are unchecked.", "cell": {"atoms": "Ga36 Zn36 O90", "side_Å": 12.69, "film's_density_g/cm³": 5.17}, "site": "cell 7, site 116 (Ga2Zn), an O that was chosen at random, apart from its cell's others", "charges": [{"charge": "+1", "start": {"it_is": "a chloride ion", "its_anions": [{"atom": "Cl", "its_metals_(and_how_many_O_each_has)": "Ga at 2.23 Å (4 O), Zn at 2.42 Å (3 O)", "Bader_charge_e": -0.64}]}, "search": "36 relaxations at neighbouring places, 13 NEBs and 12 saddles, some of which may be the same", "hops": [{"hop": "Cl moves to another place", "its_move_Å": 3.97, "its_metals": {"kept": "none", "lost": "GaZn", "gained": "Zn2"}, "from_its_site_at_the_start_and_the_end_Å": [0.3, 3.8], "an_O_ends_within_1_Å_of_where_it_was": false, "saddles_on_the_way": 2, "film's_change": {"furthest_move": "Cl by 3.97 Å", "move_over_0.5_Å": "1 Cl, 5 O and 1 Zn", "bonds_broken": "1 Ga–O and 3 Zn–O", "bonds_made": "2 Ga–O and 1 Zn–O"}, "saddle": {"its_unstable_mode_moves_most": "Cl", "its_anions": [{"atom": "Cl", "its_metals_(and_how_many_O_each_has)": "Zn at 2.42 Å (3 O), Zn at 2.75 Å (3 O)", "Bader_charge_e": -0.68}], "atoms_within_3.5_Å_of_the_moving_Cl_xyz": "Cl 0.00 0.00 0.00; Zn 0.55 2.19 -0.88; Zn 2.60 -0.83 -0.38; O 1.71 1.33 -2.12; O 0.73 2.74 1.08; O -2.03 -2.09 0.90; O 0.68 -2.12 2.10; O -0.63 -0.26 -3.06; Ga 2.08 1.64 1.70; Zn -2.95 1.27 0.46; Zn -0.68 2.26 2.31; O -1.31 0.27 3.04; O 3.18 0.88 0.45; Ga 0.23 -0.77 3.28; O -2.47 1.96 -1.32; O 1.62 0.47 3.02; Zn 1.43 -0.28 -3.15", "imaginary_wavenumber_cm⁻¹": 97}, "end": {"it_is": "a chloride ion", "its_anions": [{"atom": "Cl", "its_metals_(and_how_many_O_each_has)": "Zn at 2.35 Å (3 O), Zn at 2.39 Å (3 O)", "Bader_charge_e": -0.65}]}, "end_over_the_start_eV": {"r²SCAN": 1.14, "HSE06": 1.16, "DD-PBE0": 1.23, "HISS": 1.36, "HSE06, relaxed": 1.16}, "barrier_eV": {"r²SCAN": 1.62, "HSE06": 1.68, "DD-PBE0": 1.76, "HISS": 1.92, "HSE06, relaxed": 1.67}, "barrier's_range_across_methods": {"eV": 0.3, "percent_of_their_mean": 17}, "zero-point_change_eV": -0.07, "rates": {"100 °C": {"prefactor_THz": 440.0, "log10_of_the_rate_per_second": {"r²SCAN": -7.2, "HSE06": -8.0, "DD-PBE0": -9.2, "HISS": -11.2, "HSE06, relaxed": -8.0}, "range_in_decades": 4.1}, "250 °C": {"prefactor_THz": 340.0, "log10_of_the_rate_per_second": {"r²SCAN": -1.0, "HSE06": -1.6, "DD-PBE0": -2.4, "HISS": -3.9, "HSE06, relaxed": -1.6}, "range_in_decades": 2.9}, "400 °C": {"prefactor_THz": 310.0, "log10_of_the_rate_per_second": {"r²SCAN": 2.4, "HSE06": 1.9, "DD-PBE0": 1.3, "HISS": 0.1, "HSE06, relaxed": 2.0}, "range_in_decades": 2.2}}}], "barriers_of_the_other_hops_that_were_found,_in_r²SCAN_at_the_lower_cutoff_eV": [3.4, 3.46], "notes": ["While its hops were searched, it settled 0.12 eV under the first search's lowest form, in r²SCAN, and they start from there."]}], "note_on_the_runs": "A run of rough relaxations has up to four, with the time of all and the steps of the longest.", "run_times": ["rough r²SCAN relaxations of a search, in our DFT code, 10 runs (162 atoms): 446 to 908 s each on 4 vCPUs (AMD EPYC, AMD EPYC 9755, Intel Xeon).", "rough r²SCAN bands, with their saddles and descents, in our DFT code, 13 runs (162 atoms): 560 to 1,902 s each on 4 vCPUs (AMD EPYC, AMD EPYC 9755, Intel Xeon).", "r²SCAN saddle search and single point, in our DFT code (162 atoms): 191 s on 8 vCPUs (AMD EPYC).", "single points in HSE06, DD-PBE0, HISS, with the search for lower states, in our DFT code, 2 runs (162 atoms): 37 to 38 s each on one H100.", "HSE06 saddle search and single point, in our DFT code (162 atoms): 26 s on one H100.", "r²SCAN relaxation and single point, in our DFT code (162 atoms): 152 s on 8 vCPUs (AMD EPYC).", "HSE06 relaxation and single point, in our DFT code (162 atoms): 21 s on one H100.", "the whole cell's rough r²SCAN force constants, by finite differences, in our DFT code, 2 runs (162 atoms): 153 to 156 s each on one H100."]}